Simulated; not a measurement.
{"series": "Selective deposition: Hf(OtBu)₄ [tetrakis(tert-butoxo)hafnium] on a layer of Si(nPr)(OMe)₃ [trimethoxy(propyl)silane] on each surface", "what_changes": "the surface", "about": "These values are gathered from the members' own records, and the series may have further members that aren't given here. A pair of members is compared in the methods that have both. The methods disagree on it if two put it in opposite orders, each by more than any stated margin, and it's otherwise too close to tell if one is within that margin. Signs are counted likewise. A percentage is null where the mean size is within the margin. Agreement between methods doesn't show that they're right.", "quantities": [{"quantity": "the whole precursor's adsorption energy on the full layer, in eV", "methods_and_checks": ["Plane-wave PAW DFT on slabs in the DFT code. Learned potentials proposed the structures, r²SCAN+rVV10 converged them, and any other method is a single point on those. Energies have no zero-point terms. Each member has the fastest of its searched reactions, by transition-state theory at 250 °C and 10 Pa, so the sort can change along the series. A product can fall back until its by-product leaves, or until a further step uses it up, which is assumed to take a second. An H atom that splits off an arriving molecule on a metal is assumed not to return. The layer is one packing in a small periodic cell, on an ideal slab, and a missing molecule repeats in every cell. A real layer has a range of gaps, and boundaries and dirt, and can spread aside to make room. A co-reactant can also change it, as by hydrolysing a silane's remaining ligands. So these numbers don't say whether a real film grows. No barrier in a layer has been checked against a measurement. Forty cases on layers were searched again, from another seed and with twice the effort. In r²SCAN+rVV10, 76 bound states moved by 0.06 eV on average (5% of the binding), and three were lower by 0.2 to 0.9 eV. 126 reactions' tops moved by 0.15 eV (13% of their mean distance from the gas's level): 12 were lower by 0.2 to 1.3 eV, and 14 higher by 0.2 to 1.0. So the fastest rate at 250 °C moved over a hundredfold on 17 of 75 faces. Both searches share their potentials and their rules for sites, and can miss the same path. These are calculated steps on ideal slabs, and no forecast of whether or where a film grows, even where the methods agree. A rule that we built on such steps called 22 of 50 published cases of selective deposition rightly (44%), where always saying “no selectivity” gets 25."], "members": [{"member": "amorphous HfO₂ with 6.7 OH per nm²", "r²SCAN+rVV10": -0.92, "rev-vdW-DF2": -0.81, "optB88-vdW": -1.28, "HSE06-D3(BJ)": -0.95, "ωB97M-V": -1.05}, {"member": "bare Ru(0001)", "r²SCAN+rVV10": -1.01, "rev-vdW-DF2": -0.83, "optB88-vdW": -1.33}, {"member": "bare W(110)", "r²SCAN+rVV10": -1.07, "rev-vdW-DF2": -0.9, "optB88-vdW": -1.41}]}, {"quantity": "the energy of the fastest reaction's top on the full layer, from the reactants, in eV", "methods_and_checks": ["Plane-wave PAW DFT on slabs in the DFT code. Learned potentials proposed the structures, r²SCAN+rVV10 converged them, and any other method is a single point on those. Energies have no zero-point terms. Each member has the fastest of its searched reactions, by transition-state theory at 250 °C and 10 Pa, so the sort can change along the series. A product can fall back until its by-product leaves, or until a further step uses it up, which is assumed to take a second. An H atom that splits off an arriving molecule on a metal is assumed not to return. The layer is one packing in a small periodic cell, on an ideal slab, and a missing molecule repeats in every cell. A real layer has a range of gaps, and boundaries and dirt, and can spread aside to make room. A co-reactant can also change it, as by hydrolysing a silane's remaining ligands. So these numbers don't say whether a real film grows. No barrier in a layer has been checked against a measurement. Forty cases on layers were searched again, from another seed and with twice the effort. In r²SCAN+rVV10, 76 bound states moved by 0.06 eV on average (5% of the binding), and three were lower by 0.2 to 0.9 eV. 126 reactions' tops moved by 0.15 eV (13% of their mean distance from the gas's level): 12 were lower by 0.2 to 1.3 eV, and 14 higher by 0.2 to 1.0. So the fastest rate at 250 °C moved over a hundredfold on 17 of 75 faces. Both searches share their potentials and their rules for sites, and can miss the same path. These are calculated steps on ideal slabs, and no forecast of whether or where a film grows, even where the methods agree. A rule that we built on such steps called 22 of 50 published cases of selective deposition rightly (44%), where always saying “no selectivity” gets 25."], "members": [{"member": "amorphous HfO₂ with 6.7 OH per nm²", "note": "O–[C₅H₁₃O₂Si]* + Hf(OtBu)₄ → O–Hf(OtBu)₃* + [C₅H₁₃O₂Si]OtBu*, where the inhibitor's group is in square brackets. Somewhere on its path other bonds changed too, or an inhibitor was pushed up.", "rev-vdW-DF2": 2.58, "optB88-vdW": 1.9, "HSE06-D3(BJ)": 2.45, "ωB97M-V": 1.72}, {"member": "bare Ru(0001)", "note": "Hf(OtBu)₄ → C₁₆H₃₅HfO₄* + H*, by C–H scission. Somewhere on its path inhibitors have moved across the face, with no barrier calculated for that.", "r²SCAN+rVV10": 0.45, "rev-vdW-DF2": 0.75, "optB88-vdW": 0.28}, {"member": "bare W(110)", "note": "Hf(OtBu)₄ → C₁₆H₃₅HfO₄* + H*, by C–H scission. Somewhere on its path inhibitors have moved across the face, with no barrier calculated for that.", "r²SCAN+rVV10": 0.99, "rev-vdW-DF2": 1.22, "optB88-vdW": 0.64}]}, {"quantity": "the whole precursor's adsorption energy on the layer with one molecule missing, in eV", "methods_and_checks": ["Plane-wave PAW DFT on slabs in the DFT code. Learned potentials proposed the structures, r²SCAN+rVV10 converged them, and any other method is a single point on those. Energies have no zero-point terms. Each member has the fastest of its searched reactions, by transition-state theory at 250 °C and 10 Pa, so the sort can change along the series. A product can fall back until its by-product leaves, or until a further step uses it up, which is assumed to take a second. An H atom that splits off an arriving molecule on a metal is assumed not to return. The layer is one packing in a small periodic cell, on an ideal slab, and a missing molecule repeats in every cell. A real layer has a range of gaps, and boundaries and dirt, and can spread aside to make room. A co-reactant can also change it, as by hydrolysing a silane's remaining ligands. So these numbers don't say whether a real film grows. No barrier in a layer has been checked against a measurement. Forty cases on layers were searched again, from another seed and with twice the effort. In r²SCAN+rVV10, 76 bound states moved by 0.06 eV on average (5% of the binding), and three were lower by 0.2 to 0.9 eV. 126 reactions' tops moved by 0.15 eV (13% of their mean distance from the gas's level): 12 were lower by 0.2 to 1.3 eV, and 14 higher by 0.2 to 1.0. So the fastest rate at 250 °C moved over a hundredfold on 17 of 75 faces. Both searches share their potentials and their rules for sites, and can miss the same path. These are calculated steps on ideal slabs, and no forecast of whether or where a film grows, even where the methods agree. A rule that we built on such steps called 22 of 50 published cases of selective deposition rightly (44%), where always saying “no selectivity” gets 25."], "members": [{"member": "amorphous HfO₂ with 6.7 OH per nm²", "r²SCAN+rVV10": -1.15, "rev-vdW-DF2": -1.02, "optB88-vdW": -1.58, "HSE06-D3(BJ)": -1.21, "ωB97M-V": -1.29}, {"member": "bare Ru(0001)", "r²SCAN+rVV10": -1.26, "rev-vdW-DF2": -1.01, "optB88-vdW": -1.53}, {"member": "bare W(110)", "r²SCAN+rVV10": -1.29, "rev-vdW-DF2": -1.08, "optB88-vdW": -1.61}]}, {"quantity": "the energy of the fastest reaction's top on the layer with one molecule missing, from the reactants, in eV", "methods_and_checks": ["Plane-wave PAW DFT on slabs in the DFT code. Learned potentials proposed the structures, r²SCAN+rVV10 converged them, and any other method is a single point on those. Energies have no zero-point terms. Each member has the fastest of its searched reactions, by transition-state theory at 250 °C and 10 Pa, so the sort can change along the series. A product can fall back until its by-product leaves, or until a further step uses it up, which is assumed to take a second. An H atom that splits off an arriving molecule on a metal is assumed not to return. The layer is one packing in a small periodic cell, on an ideal slab, and a missing molecule repeats in every cell. A real layer has a range of gaps, and boundaries and dirt, and can spread aside to make room. A co-reactant can also change it, as by hydrolysing a silane's remaining ligands. So these numbers don't say whether a real film grows. No barrier in a layer has been checked against a measurement. Forty cases on layers were searched again, from another seed and with twice the effort. In r²SCAN+rVV10, 76 bound states moved by 0.06 eV on average (5% of the binding), and three were lower by 0.2 to 0.9 eV. 126 reactions' tops moved by 0.15 eV (13% of their mean distance from the gas's level): 12 were lower by 0.2 to 1.3 eV, and 14 higher by 0.2 to 1.0. So the fastest rate at 250 °C moved over a hundredfold on 17 of 75 faces. Both searches share their potentials and their rules for sites, and can miss the same path. These are calculated steps on ideal slabs, and no forecast of whether or where a film grows, even where the methods agree. A rule that we built on such steps called 22 of 50 published cases of selective deposition rightly (44%), where always saying “no selectivity” gets 25."], "members": [{"member": "amorphous HfO₂ with 6.7 OH per nm²", "note": "O–H* + Hf(OtBu)₄ → O–Hf(OtBu)₃* + tBuOH. Its top is a constrained structure, and no saddle. Somewhere on its path other bonds changed too, or an inhibitor was pushed up.", "r²SCAN+rVV10": -0.01, "rev-vdW-DF2": 0.27, "optB88-vdW": -0.5, "HSE06-D3(BJ)": 0.09, "ωB97M-V": -0.31}, {"member": "bare Ru(0001)", "note": "Hf(OtBu)₄ → C₁₆H₃₅HfO₄* + H*, by C–H scission.", "r²SCAN+rVV10": -0.55, "rev-vdW-DF2": -0.23, "optB88-vdW": -0.66}, {"member": "bare W(110)", "note": "Hf(OtBu)₄ → C₁₆H₃₅HfO₄* + H*, by C–H scission.", "r²SCAN+rVV10": -0.55, "rev-vdW-DF2": -0.34, "optB88-vdW": -0.78}]}]}